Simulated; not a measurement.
{"material": "Pm-3m SrTiO₃(100) on I4/m Ba₂CaWO₆(110)", "family": "junctions of semiconductors and insulators", "design": {"substrate": "Ba2CaWO6", "film": "SrTiO3", "fit": 1}, "method": "One abrupt interface between two stoichiometric slabs in vacuum, at 0 K, with the film strained to the substrate. Indices are on the axes of each space group's standard setting. Each crystal was relaxed beforehand in r²SCAN+rVV10 in VASP. The learned potential PET-MAD ranked its faces and endings, and with D3 chose the arrangement, and but for magnetic metals and some other magnets set the film's thinning and inner displacements and each slab's far face, which DFT holds as they are. r²SCAN+rVV10 in our DFT code (PAW, 480 eV, dipole correction) relaxed up to 6 Å on each side of the interface, and the same atoms of each slab alone, for up to three pairs of endings. The values are those of the pair with the highest work of separation less the cost of its two cuts, which is the potential's less what the bare slabs gain in DFT. Band edges are those of the unstrained bulk crystals in HSE06, plus any spin–orbit shift from r²SCAN in VASP, lined up by the atoms' potentials in each slab's middle, and followed to the interface along any field there.", "check_against_measurements": {"summary": "The valence offsets were compared with published measurements on 103 pairs, whatever face was measured, and the conduction offsets on 40, many of them derived from measured gaps. They were 0.91 and 0.93 eV off (root mean square). Half of the valence offsets were within 0.38 eV, but 19 missed by over 1 eV, and the worst by 3.9 eV. Sorted afterwards, those with a face that is said to be made neutral by a partly filled plane, or with a warning of a field, did no better than predicting no change, and those with a gap of over 6 eV were about 1.2 eV off. The work and the dipole are unchecked. About a fifth of the library was added after this comparison: most of its magnets, ordered alloys and semimetals, every crystal of over 24 atoms, and those with Pr, Nd or a noble gas.", "properties": {"valence offset": {"bar": "missed, with a mean error in a change of 0.92 eV, against a bar of 0.35 and 1.76 for predicting no change", "least_change_taken_as_resolved": "0.95 eV"}, "conduction offset": {"bar": "missed, with a mean error in a change of 0.70 eV, against a bar of 0.35 and 1.42 for predicting no change", "least_change_taken_as_resolved": "0.95 eV"}}}, "known_limit": "Our DFT code often warns that a k-mesh, which is shifted off Γ, lacks the crystal's symmetry. For 107 bulk crystals with that warning, the HSE06 gaps were within 0.1 eV of VASP's. Its effect on the slabs is untested.", "warnings": ["Nothing tests how far the two crystals would react in time, or whether this interface could be grown. Other faces, endings or oxygen contents can give very different values."], "caution": "Some of these results are doubtful; see the notes after them.", "substrate": {"formula": "Ba2CaWO6", "space_group": "I4/m", "lattice_lengths_A": [5.925, 5.925, 8.382], "face": "(110)", "cells_in_the_ending": 1, "outer_planes_before_relaxing": "CaWO₄, Ba₂O at 2.1 Å, O at 2.3 Å", "on_the_relaxed_bare_face": "each element's outermost atom lies at a depth of 0.0 Å for Ca, 0.1 Å for O, 0.4 Å for W and 2.2 Å for Ba", "hse06_gap_eV": 4.25, "r2scan_rvv10_gap_without_spin_orbit_coupling_eV": 3.27, "spin_orbit_coupling_included": true, "bare_ionisation_energy_eV": 6.35, "bare_electron_affinity_eV": 2.1}, "film": {"formula": "SrTiO3", "space_group": "Pm-3m", "lattice_lengths_A": [3.902, 3.902, 3.902], "face": "(100)", "cells_in_the_ending": 1, "outer_planes_before_relaxing": "TiO₂, SrO at 2.0 Å", "on_the_relaxed_bare_face": "each element's outermost atom lies at a depth of 0.0 Å for O, 0.1 Å for Ti and 1.9 Å for Sr", "note": "The lattice lengths are the unstrained crystal's, and the bare levels the strained film's.", "hse06_gap_eV": 3.34, "r2scan_rvv10_gap_without_spin_orbit_coupling_eV": 2.27, "spin_orbit_coupling_included": true, "bare_ionisation_energy_eV": 7.13, "bare_electron_affinity_eV": 3.8}, "fit": "5 cells of SrTiO₃(100) on 2 of Ba₂CaWO₆(110), with [02-1] along [1-10], in 70.2 Å² and 225 atoms; the film is strained by −3.9% and −4.0% in the plane and +2.9% along its normal", "values": {"valence_offset_eV": 0.43, "conduction_offset_eV": -0.48, "work_of_separation_J_per_m2": 1.44, "shortest_distance_across_A": 2.0, "interface_dipole_eV": 1.21, "alignment": "straddling (type I), with the lower conduction edge in SrTiO₃ and the higher valence edge in SrTiO₃"}, "standard_errors": {"work_of_separation_J_per_m2": 0.01, "valence_offset_eV": 0.01, "conduction_offset_eV": 0.01, "interface_dipole_eV": 0.53, "shortest_distance_across_A": 0.07}, "definitions": {"valence_offset_eV": "The film's valence edge less the substrate's.", "conduction_offset_eV": "The film's conduction edge less the substrate's.", "work_of_separation_J_per_m2": "The energy to part the interface into two relaxed slabs, with the film still strained.", "shortest_distance_across_A": "The shortest distance between an atom of the substrate and one of the film.", "interface_dipole_eV": "How far joining raises the film's levels against the substrate's, from where a common vacuum level puts them.", "standard_errors": "Rough allowances for tied endings, a field in a slab, charge in r²SCAN's bands or a semimetal's gap on the k-mesh. They aren't statistical, and leave out the method's own error."}, "search": ["the learned potential PET-MAD, with D3's dispersion, relaxed 32 placings of 4 pairs of endings, and has a work of separation of 1.45 J/m² for this one", "Ba₂CaWO₆ ends, before relaxing and in one cell of its face, in CaWO₄, Ba₂O at 2.1 Å, O at 2.3 Å", "SrTiO₃ ends, before relaxing and in one cell of its face, in TiO₂, SrO at 2.0 Å"], "other_endings": ["in the same DFT with Ba₂CaWO₆ ending in Ba₂O, O at 0.3 Å, CaWO₄ at 2.3 Å, which ranks 0.03 J/m² behind: valence offset +0.44 eV, conduction offset −0.47 eV, dipole +2.28 eV and work of separation 1.42 J/m², with a bare ionisation energy of 5.29 eV for Ba₂CaWO₆ and Ti–O nearest across (its joined cell's furthest atom, of O, moved 0.91 Å; less sure, for a field in a slab and states deep in a bare slab's gap)", "in the same DFT with SrTiO₃ ending in SrO, TiO₂ at 2.0 Å, which ranks 0.43 J/m² behind: valence offset +0.68 eV, conduction offset −0.23 eV, dipole −1.24 eV and work of separation 1.00 J/m², with a bare ionisation energy of 4.43 eV for SrTiO₃ and O–W nearest across (its joined cell's furthest atom, of O, moved 0.58 Å; less sure, for a field in a slab, states deep in a bare slab's gap and the start of a reaction or of mixing)", "another pair of endings ties with the first, in this ranking or in the potential's alone, so its values could have come first"], "bonding": "shortest distance across 2.00 Å (Ti–O, the film's atom first); contacts within 1.17 times their covalent radii and 0.7 Å of both atoms' shortest: Ti–O 5.7 per nm² at 2.00–2.10 Å, O–W 2.8 per nm² at 2.05 Å, O–Ca 5.7 per nm² at 2.67–2.70 Å, Ti–Ca 1.4 per nm² at 2.79 Å", "structure": {"cell_A": [[5.924, 5.926, 0.0], [-5.928, 5.926, 0.0], [0.0, 0.0, 53.76]], "symbols": "O Ba Ba O O Ca W O O O O Ba Ba O O Ca W O O O O Ba Ba O O Ca W O O O O Ba Ba O O Ca W O O O O Ba Ba O O Ca W O O O O Ba Ba O O Ca W O O O O Ba Ba O O Ca W O O O O Ba Ba O O Ca W O O O O Ba Ba O O Ca W O O O O Ba Ba O O Ca W O O O Sr O Ti O O Sr O Ti O O Sr O Ti O O Sr O Ti O O Sr O Ti O O Sr O Ti O O Sr O Ti O O Sr O Ti O O Sr O Ti O O Sr O Ti O O Sr O Ti O O Sr O Ti O O Sr O Ti O O Sr O Ti O O Sr O Ti O O Sr O Ti O O Sr O Ti O O Sr O Ti O O Sr O Ti O O Sr O Ti O O Sr O Ti O O Sr O Ti O O Sr O Ti O O Sr O Ti O O Sr O Ti O O", "substrate_atoms": 100, "positions_from_the_learned_potential_A": [[-0.32, 11.53, 7.19], [3.12, 5.89, 7.53], [-0.03, 3.13, 7.52], [-2.87, 8.98, 7.54], [1.6, 1.62, 9.35], [0.02, 5.94, 9.41], [-2.97, 8.89, 9.45], [-1.61, 7.52, 9.47], [1.61, 4.33, 9.47], [-1.6, 10.23, 9.61], [-3.05, 8.8, 11.38], [0.0, 2.97, 11.59], [2.96, 5.93, 11.59], [-5.88, 5.97, 11.74], [-1.36, 10.49, 13.6], [-2.97, 8.89, 13.65], [-0.0, 5.93, 13.65], [1.36, 4.57, 13.65], [-1.36, 7.28, 13.65], [-4.57, 7.28, 13.71], [-0.04, 11.81, 15.57], [2.96, 5.93, 15.75], [-0.0, 2.96, 15.75], [-2.93, 8.93, 15.92], [-4.32, 7.53, 17.79], [-0.0, 5.93, 17.84], [-2.97, 8.89, 17.84], [-1.61, 7.53, 17.84], [1.6, 4.32, 17.84], [-1.61, 10.25, 17.9], [-3.0, 8.85, 19.76], [-0.0, 2.96, 19.94], [2.96, 5.93, 19.94], [-5.89, 5.96, 20.11], [-1.28, 10.43, 22.01], [2.96, 2.97, 22.0], [-0.0, 5.93, 22.02], [1.42, 4.64, 22.02], [-1.43, 7.22, 22.01], [1.27, 1.44, 22.08], [5.91, 5.91, 24.02], [2.95, 5.88, 24.09], [-0.05, 2.98, 24.07], [-2.94, 8.9, 24.26], [-3.9, 7.23, 26.47], [0.0, 0.02, 26.69], [2.96, 2.96, 26.14], [-1.39, 7.89, 25.98], [1.39, 3.99, 25.95], [3.89, 4.66, 26.49], [-0.32, 5.6, 7.19], [-2.8, 5.89, 7.53], [-0.03, 9.06, 7.52], [-2.87, 3.05, 7.54], [1.6, 7.55, 9.35], [-5.91, 5.94, 9.41], [2.96, 8.89, 9.45], [4.31, 7.52, 9.47], [-4.31, 4.33, 9.47], [-1.6, 4.31, 9.61], [2.87, 8.8, 11.38], [0.0, 8.89, 11.59], [-2.96, 5.93, 11.59], [0.05, 5.97, 11.74], [-1.36, 4.57, 13.6], [2.96, 8.89, 13.65], [-5.93, 5.93, 13.65], [1.35, 10.49, 13.65], [4.56, 7.28, 13.65], [1.36, 7.28, 13.71], [-0.04, 5.89, 15.57], [-2.96, 5.93, 15.75], [-0.0, 8.89, 15.75], [-2.93, 3.0, 15.92], [1.6, 7.53, 17.79], [-5.93, 5.93, 17.84], [-2.96, 2.96, 17.84], [-1.61, 1.6, 17.84], [-4.32, 4.32, 17.84], [-1.61, 4.32, 17.9], [2.92, 8.85, 19.76], [-0.0, 8.89, 19.94], [-2.96, 5.93, 19.94], [0.04, 5.96, 20.11], [-1.29, 4.51, 21.97], [-2.97, 2.96, 22.0], [0.0, 0.01, 22.06], [-4.49, 4.66, 22.05], [4.49, 7.2, 22.04], [1.29, 7.35, 22.06], [-0.03, 5.91, 23.94], [-2.96, 5.98, 24.08], [0.05, 8.89, 24.1], [-2.94, 2.98, 24.25], [1.93, 7.33, 25.96], [-0.01, 5.92, 26.15], [-2.95, 2.97, 26.14], [-1.29, 2.04, 26.47], [1.27, 9.84, 26.49], [-1.97, 4.56, 25.98], [1.19, 3.58, 46.42], [-3.56, 7.13, 46.57], [-3.56, 7.13, 44.61], [2.97, 2.98, 44.57], [0.59, 1.79, 44.57], [1.19, 3.58, 42.53], [-3.56, 7.13, 42.56], [-3.56, 7.13, 40.57], [2.96, 2.98, 40.57], [0.59, 1.8, 40.57], [1.19, 3.57, 38.57], [-3.56, 7.13, 38.57], [-3.56, 7.13, 36.56], [2.96, 2.98, 36.56], [0.59, 1.8, 36.56], [1.19, 3.57, 34.55], [-3.56, 7.13, 34.55], [-3.55, 7.14, 32.53], [2.97, 2.98, 32.61], [0.59, 1.79, 32.49], [1.2, 3.51, 30.53], [-3.48, 7.23, 30.51], [-3.51, 7.03, 28.5], [2.96, 2.98, 28.19], [0.58, 1.75, 28.66], [-1.19, 8.32, 46.42], [0.0, 5.94, 46.57], [-0.0, 5.95, 44.61], [0.59, 7.72, 44.57], [-1.78, 6.53, 44.57], [-1.19, 8.32, 42.53], [0.0, 5.94, 42.56], [0.0, 5.94, 40.57], [0.59, 7.72, 40.57], [-1.78, 6.54, 40.57], [-1.19, 8.31, 38.57], [0.0, 5.94, 38.57], [0.0, 5.94, 36.56], [0.59, 7.72, 36.56], [-1.78, 6.54, 36.56], [-1.19, 8.31, 34.55], [0.0, 5.94, 34.55], [-0.0, 5.95, 32.68], [0.58, 7.72, 32.57], [-1.78, 6.52, 32.57], [-1.19, 8.39, 30.53], [-0.0, 5.93, 30.69], [0.0, 5.95, 28.94], [0.57, 7.7, 28.63], [-1.74, 6.5, 28.6], [0.0, 0.02, 46.42], [1.18, 9.5, 46.57], [1.18, 9.5, 44.61], [-4.15, 5.35, 44.57], [-0.59, 10.09, 44.57], [0.0, 0.02, 42.53], [1.18, 9.5, 42.56], [1.18, 9.5, 40.57], [-4.15, 5.35, 40.57], [-0.59, 10.09, 40.57], [0.0, 0.02, 38.57], [1.18, 9.5, 38.57], [1.18, 9.5, 36.56], [-4.15, 5.35, 36.56], [-0.59, 10.09, 36.56], [0.0, 0.02, 34.55], [1.18, 9.5, 34.55], [1.18, 9.49, 32.51], [-4.14, 5.36, 32.5], [-0.59, 10.09, 32.51], [-0.0, 0.02, 30.51], [1.28, 9.43, 30.54], [1.08, 9.46, 28.45], [-4.18, 5.36, 28.67], [-0.58, 10.13, 28.67], [-2.37, 4.76, 46.42], [-1.18, 2.39, 46.57], [-1.18, 2.39, 44.61], [-0.59, 4.17, 44.57], [-2.96, 2.98, 44.57], [-2.37, 4.76, 42.53], [-1.18, 2.39, 42.56], [-1.18, 2.39, 40.57], [-0.59, 4.17, 40.57], [-2.96, 2.98, 40.57], [-2.37, 4.76, 38.57], [-1.18, 2.39, 38.57], [-1.18, 2.39, 36.56], [-0.59, 4.17, 36.56], [-2.96, 2.98, 36.56], [-2.37, 4.76, 34.55], [-1.18, 2.39, 34.55], [-1.19, 2.4, 32.53], [-0.57, 4.16, 32.58], [-2.96, 2.98, 32.61], [-2.44, 4.75, 30.54], [-1.28, 2.47, 30.51], [-1.08, 2.44, 28.49], [-0.56, 4.2, 28.58], [-2.96, 2.97, 28.19], [2.37, 7.13, 46.42], [3.56, 4.76, 46.57], [3.56, 4.76, 44.61], [4.15, 6.54, 44.57], [1.78, 5.35, 44.57], [2.37, 7.13, 42.53], [3.56, 4.76, 42.56], [3.56, 4.76, 40.57], [4.15, 6.54, 40.57], [1.78, 5.35, 40.57], [2.37, 7.13, 38.57], [3.56, 4.76, 38.57], [3.56, 4.76, 36.56], [4.15, 6.54, 36.56], [1.78, 5.35, 36.56], [2.37, 7.13, 34.55], [3.56, 4.76, 34.55], [3.54, 4.76, 32.51], [4.16, 6.53, 32.5], [1.78, 5.37, 32.58], [2.44, 7.14, 30.53], [3.48, 4.66, 30.53], [3.51, 4.87, 28.45], [4.19, 6.52, 28.67], [1.75, 5.38, 28.6]], "relaxed_positions_A": [[-0.32, 11.53, 7.19], [3.12, 5.89, 7.53], [-0.03, 3.13, 7.52], [-2.87, 8.98, 7.54], [1.6, 1.62, 9.35], [0.02, 5.94, 9.41], [-2.97, 8.89, 9.45], [-1.61, 7.52, 9.47], [1.61, 4.33, 9.47], [-1.6, 10.23, 9.61], [-3.05, 8.8, 11.38], [0.0, 2.97, 11.59], [2.96, 5.93, 11.59], [-5.88, 5.97, 11.74], [-1.36, 10.49, 13.6], [-2.97, 8.89, 13.65], [-0.0, 5.93, 13.65], [1.36, 4.57, 13.65], [-1.36, 7.28, 13.65], [-4.57, 7.28, 13.71], [-0.04, 11.81, 15.57], [2.96, 5.93, 15.75], [-0.0, 2.96, 15.75], [-2.93, 8.93, 15.92], [-4.32, 7.53, 17.79], [-0.0, 5.93, 17.84], [-2.97, 8.89, 17.84], [-1.61, 7.53, 17.84], [1.6, 4.32, 17.84], [-1.61, 10.25, 17.9], [-3.0, 8.85, 19.76], [-0.0, 2.96, 19.94], [2.96, 5.93, 19.94], [-5.89, 5.96, 20.11], [-1.26, 10.41, 22.0], [2.96, 2.97, 22.01], [-0.0, 5.93, 22.02], [1.44, 4.66, 22.02], [-1.45, 7.2, 22.0], [1.25, 1.46, 22.08], [5.91, 5.92, 24.02], [2.96, 5.88, 24.09], [-0.05, 2.97, 24.07], [-2.94, 8.9, 24.25], [-3.9, 7.23, 26.47], [0.0, 0.03, 26.71], [2.96, 2.96, 26.15], [-1.39, 7.89, 25.98], [1.4, 3.99, 25.95], [3.9, 4.66, 26.49], [-0.32, 5.6, 7.19], [-2.8, 5.89, 7.53], [-0.03, 9.06, 7.52], [-2.87, 3.05, 7.54], [1.6, 7.55, 9.35], [-5.91, 5.94, 9.41], [2.96, 8.89, 9.45], [4.31, 7.52, 9.47], [-4.31, 4.33, 9.47], [-1.6, 4.31, 9.61], [2.87, 8.8, 11.38], [0.0, 8.89, 11.59], [-2.96, 5.93, 11.59], [0.05, 5.97, 11.74], [-1.36, 4.57, 13.6], [2.96, 8.89, 13.65], [-5.93, 5.93, 13.65], [1.35, 10.49, 13.65], [4.56, 7.28, 13.65], [1.36, 7.28, 13.71], [-0.04, 5.89, 15.57], [-2.96, 5.93, 15.75], [-0.0, 8.89, 15.75], [-2.93, 3.0, 15.92], [1.6, 7.53, 17.79], [-5.93, 5.93, 17.84], [-2.96, 2.96, 17.84], [-1.61, 1.6, 17.84], [-4.32, 4.32, 17.84], [-1.61, 4.32, 17.9], [2.92, 8.85, 19.76], [-0.0, 8.89, 19.94], [-2.96, 5.93, 19.94], [0.04, 5.96, 20.11], [-1.27, 4.48, 21.97], [-2.97, 2.97, 22.01], [0.0, 0.01, 22.06], [-4.47, 4.68, 22.04], [4.47, 7.18, 22.04], [1.27, 7.38, 22.06], [-0.04, 5.91, 23.94], [-2.97, 5.98, 24.08], [0.05, 8.9, 24.1], [-2.94, 2.98, 24.25], [1.92, 7.34, 25.95], [-0.01, 5.92, 26.16], [-2.95, 2.97, 26.15], [-1.3, 2.04, 26.47], [1.27, 9.84, 26.49], [-1.98, 4.56, 25.98], [1.19, 3.58, 46.44], [-3.55, 7.13, 46.59], [-3.55, 7.13, 44.63], [2.97, 2.98, 44.59], [0.6, 1.79, 44.59], [1.19, 3.57, 42.55], [-3.55, 7.13, 42.58], [-3.55, 7.13, 40.59], [2.97, 2.98, 40.59], [0.6, 1.8, 40.59], [1.19, 3.57, 38.58], [-3.55, 7.13, 38.58], [-3.55, 7.13, 36.58], [2.97, 2.98, 36.58], [0.6, 1.8, 36.58], [1.19, 3.57, 34.57], [-3.55, 7.13, 34.57], [-3.54, 7.13, 32.55], [2.96, 2.98, 32.62], [0.59, 1.79, 32.51], [1.2, 3.51, 30.54], [-3.48, 7.23, 30.52], [-3.51, 7.03, 28.51], [2.96, 2.98, 28.2], [0.58, 1.75, 28.66], [-1.18, 8.32, 46.44], [0.0, 5.94, 46.59], [0.0, 5.94, 44.63], [0.6, 7.72, 44.59], [-1.78, 6.53, 44.59], [-1.18, 8.32, 42.55], [0.0, 5.94, 42.58], [0.0, 5.94, 40.59], [0.59, 7.72, 40.59], [-1.78, 6.54, 40.59], [-1.18, 8.31, 38.58], [0.0, 5.94, 38.58], [0.0, 5.94, 36.58], [0.59, 7.72, 36.58], [-1.78, 6.54, 36.58], [-1.18, 8.31, 34.57], [0.0, 5.94, 34.57], [0.01, 5.94, 32.69], [0.58, 7.72, 32.58], [-1.78, 6.52, 32.58], [-1.19, 8.38, 30.54], [-0.0, 5.93, 30.69], [0.01, 5.95, 28.94], [0.58, 7.7, 28.64], [-1.74, 6.51, 28.61], [0.0, 0.02, 46.44], [1.19, 9.5, 46.59], [1.18, 9.5, 44.63], [-4.14, 5.35, 44.59], [-0.59, 10.09, 44.59], [0.0, 0.02, 42.55], [1.19, 9.5, 42.58], [1.19, 9.5, 40.59], [-4.15, 5.35, 40.59], [-0.59, 10.09, 40.59], [0.0, 0.02, 38.58], [1.19, 9.5, 38.58], [1.19, 9.5, 36.58], [-4.15, 5.35, 36.58], [-0.59, 10.09, 36.58], [0.0, 0.02, 34.57], [1.19, 9.5, 34.57], [1.19, 9.49, 32.52], [-4.15, 5.36, 32.52], [-0.59, 10.09, 32.53], [0.0, 0.01, 30.53], [1.28, 9.44, 30.55], [1.08, 9.46, 28.45], [-4.18, 5.35, 28.68], [-0.59, 10.13, 28.68], [-2.37, 4.76, 46.44], [-1.18, 2.39, 46.59], [-1.18, 2.39, 44.63], [-0.59, 4.16, 44.59], [-2.96, 2.98, 44.59], [-2.37, 4.76, 42.55], [-1.18, 2.39, 42.58], [-1.18, 2.39, 40.59], [-0.59, 4.17, 40.59], [-2.96, 2.98, 40.59], [-2.37, 4.76, 38.58], [-1.18, 2.39, 38.58], [-1.18, 2.39, 36.58], [-0.59, 4.17, 36.58], [-2.96, 2.98, 36.58], [-2.37, 4.76, 34.57], [-1.18, 2.39, 34.57], [-1.19, 2.4, 32.56], [-0.57, 4.16, 32.59], [-2.96, 2.98, 32.62], [-2.43, 4.75, 30.55], [-1.28, 2.47, 30.52], [-1.08, 2.44, 28.51], [-0.56, 4.2, 28.58], [-2.96, 2.97, 28.2], [2.37, 7.13, 46.44], [3.56, 4.76, 46.59], [3.56, 4.76, 44.63], [4.15, 6.54, 44.59], [1.78, 5.35, 44.59], [2.37, 7.13, 42.55], [3.56, 4.76, 42.58], [3.56, 4.76, 40.59], [4.15, 6.54, 40.59], [1.78, 5.35, 40.59], [2.37, 7.13, 38.58], [3.56, 4.76, 38.58], [3.56, 4.76, 36.58], [4.15, 6.54, 36.58], [1.78, 5.35, 36.58], [2.37, 7.13, 34.57], [3.56, 4.76, 34.57], [3.55, 4.75, 32.52], [4.15, 6.54, 32.51], [1.78, 5.37, 32.59], [2.44, 7.14, 30.53], [3.49, 4.66, 30.54], [3.52, 4.86, 28.46], [4.19, 6.52, 28.66], [1.76, 5.37, 28.62]], "largest_force_eV_per_A": 0.021}, "notes_on_the_results": {"warnings": ["The slab of SrTiO₃ carries a field, by which its levels are put 0.19 eV higher at the interface than in its middle. The values are less sure for that.", "In the slab of SrTiO₃, the elements' potentials have shifted from the bulk's by amounts that differ by 0.48 eV, and their mean places its edges.", "Alone, the slab of SrTiO₃ has states deep in its gap, as a face that isn't fully reconstructed does. Its bare levels, the dipole and the work may therefore be far from a real surface's, and so may the line-up where the crystals hardly bond."]}, "run_times": ["structure search with the learned potential PET-MAD and D3 (225 atoms): 987 s on 16 vCPUs (AMD EPYC).", "r²SCAN+rVV10 potentials and edges of a bulk crystal in our DFT code, 2 runs (5 to 10 atoms): 4 to 16 s each on 16 vCPUs (AMD EPYC, Intel Xeon).", "HSE06 band edges of a bulk crystal in our DFT code, 2 runs (5 to 10 atoms): 5 to 11 s each on 16 vCPUs (AMD EPYC, Intel Xeon).", "r²SCAN+rVV10 relaxation of a slab in our DFT code, 7 runs (100 to 225 atoms): 72 to 743 s each on 16 vCPUs (Intel Xeon).", "r²SCAN+rVV10 single point of a slab in our DFT code, 3 runs (225 atoms): 278 to 419 s each on 60 vCPUs (AMD EPYC, Intel Xeon).", "r²SCAN+rVV10 single point of a slab in our DFT code, 4 runs (100 to 125 atoms): 89 to 188 s each on 16 vCPUs (Intel Xeon)."]}